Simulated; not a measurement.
{"formula": "NiV2Se5", "space_group": "Cmcm", "property": "Bader charges", "method": {"name": "r²SCAN+rVV10, with Bader's analysis of the density", "program": "our DFT code", "known_error": "In our tests on over 100 crystals, our DFT code's and VASP's mean charges of an element differed by 0.01 e in the median, and by about 0.3 e at most, in perchlorates, where our DFT code's match a calculation with all the electrons."}, "notes": ["Sites are numbered by element in the order of the structure's list, and are given only where an element's atoms differ by 0.05 e or more.", "A Bader charge is not an oxidation state: in a salt it's usually smaller, and in an alloy it also counts how the atoms share the space.", "Our own script averages the atoms' charges, and gives any maximum of the density on a bond between two like atoms of a non-metal or metalloid to those atoms.", "Electrons between the atoms, as in an electride, count as an atom's unless the density has a maximum there.", "The remaining notes are on the crystal's structure and ground state.", "Without a U, r²SCAN+rVV10 can turn an insulating sulfide or selenide with moments into a metal, as r²SCAN did GaV₄S₈ in our tests, though most such metals had no gap in HSE06 either.", "r²SCAN+rVV10 can give a metal moments that are too large, or that the real one lacks, and can choose the wrong order."], "structure": {"cell": {"a": 3.337, "b": 12.691, "c": 15.289}, "sites": [["Ni", "4c", 0, 0.199, 0.25], ["V", "8f", 0, 0.2792, 0.6101], ["Se", "4c", 0, 0.8239, 0.25], ["Se", "8f", 0, 0.083, 0.1362], ["Se", "8f", 0, 0.349, 0.0468]], "relaxed_in": "r²SCAN+rVV10", "starting_structure": "a guess, made by putting other elements into another crystal's structure, and relaxing or resizing it with learned potentials"}, "values": {"mean_charges_e": {"Ni": 0.16, "V": 1.4, "Se": -0.59}, "charges_of_unlike_sites_e": {"Se1": -0.56, "Se2": -0.53, "Se3": -0.67}, "mean_basin_volumes_Å3": {"Ni": 11.8, "V": 9.5, "Se": 26.2}}, "ground_state": {"method": "r²SCAN+rVV10", "program": "our DFT code", "energy_above_hull_meV_per_atom": 72, "magnetic_order": "antiferromagnetic"}, "run_times": {"this_property": ["Our DFT code, r²SCAN+rVV10 single point with Bader charges (16 atoms, 324 k-points, spin-polarised): 2.0 min on 16 vCPUs (AMD EPYC)."]}}